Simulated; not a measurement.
{"formula": "Y2AgGa3", "space_group": "P6_3/mmc", "property": "Bader charges", "method": {"name": "r²SCAN, with Bader's analysis of the density", "program": "our DFT code", "known_error": "In our tests on over 100 crystals, our DFT code's and VASP's mean charges of an element differed by 0.01 e in the median, and by about 0.3 e at most, in perchlorates, where our DFT code's match a calculation with all the electrons."}, "notes": ["Sites are numbered by element in the order of the structure's list, and are given only where an element's atoms differ by 0.05 e or more.", "A Bader charge is not an oxidation state: in a salt it's usually smaller, and in an alloy it also counts how the atoms share the space.", "Our own script averages the atoms' charges, and gives any maximum of the density on a bond between two like atoms of a non-metal or metalloid to those atoms.", "Electrons between the atoms, as in an electride, count as an atom's unless the density has a maximum there."], "caution": "The crystal's structure or ground state is in some doubt; see the notes after the results.", "structure": {"cell": {"a": 8.844, "c": 7.353}, "sites": [["Y", "2b", 0, 0, 0.25], ["Y", "6h", 0.4959, 0.9918, 0.25], ["Ag", "4f", "1/3", "2/3", 0.5386], ["Ga", "12k", 0.1656, 0.3312, 0.4792]], "relaxed_in": "r²SCAN", "starting_structure": "a guess, made by putting other elements into another crystal's structure, and relaxing or resizing it with learned potentials"}, "values": {"mean_charges_e": {"Y": 1.64, "Ag": -1.03, "Ga": -0.75}, "charges_of_unlike_sites_e": {"Y1": 1.59, "Y2": 1.66}, "mean_basin_volumes_Å3": {"Y": 16.3, "Ag": 24.3, "Ga": 22.5}}, "ground_state": {"method": "r²SCAN", "program": "our DFT code", "energy_above_hull_meV_per_atom": 13, "magnetic_order": "none"}, "notes_on_the_results": {"notes": ["The remaining notes are on the crystal's structure and ground state.", "The crystal's relaxation moved far from the starting structure."]}, "run_times": {"this_property": ["Our DFT code, r²SCAN single point with Bader charges (24 atoms, 252 k-points): 27 s on 16 vCPUs (AMD EPYC)."]}}